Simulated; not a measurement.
{"property": "binding of a point defect to a dislocation", "host": "Nb", "host_structure": "bcc", "dislocation": "1/2⟨111⟩ edge dislocation", "burgers_vector": "1/2⟨111⟩, 2.83 Å long", "line": "⟨112⟩", "glide_plane": "{110}", "defect": "interstitial H", "series": ["Interstitials at the 1/2⟨111⟩ edge dislocation in Nb, by defect", "Interstitial H at the dislocations of Nb, by dislocation", "Interstitial H at the 1/2⟨111⟩ edge dislocation in bcc elements, by host"], "definition": "The defect's energy in the perfect crystal less that at its best place found at the core, each over the same cell without it, so that a positive value means attraction. The defect is defined by the atoms added and removed, and may take any shape.", "cell": "A periodic cell of 414 atoms, 8.0 Å long along the line, has two straight dislocations of opposite sign. Each lies 20 Å from the nearest other, and the cell was strained to cancel its mean normal stresses across the line, which leaves shear stresses of up to 0.2 GPa. One dislocation takes the defect.", "method": "Plane-wave PAW DFT in our DFT code, at 0 K, with no vibrations or spin–orbit coupling. Every run has a cutoff of 330 eV (the middle of its fade, and below the program's default for many elements) and Gaussian smearing of 0.25 eV. PBEsol relaxed the structures, at its own lattice. The values in r²SCAN and RPBE are single points on those, scaled to each one's own volume. Each supercell's energy follows our DFT code's search for lower electronic states, magnetic ones included. The reference is a perfect supercell of 216 atoms with the same length along the line. Forces are under 0.02 eV/Å, with the atoms over 11 Å across the line from the defect held, on a 1×1×2 k-mesh that is shifted by a quarter step. Half-shifted meshes of 2×2×8 and 3×3×8 in the two cells, run from the same moments with no new search, change PBEsol's binding by +0.00 eV, which is added to each method's value. They also decide between places within 0.08 eV.", "search": "At the core the learned potential PET-MAD made 88 relaxations, from unlike hollows and other places and from random leaps. DFT relaxed 4 structures: the lowest of those. The perfect crystal was searched likewise, with 1 in DFT.", "known_errors": "This kind of calculation narrowly missed its check against measurements. r²SCAN gave 9 of 13 bindings within a factor of 1.5 (median error 18%), while H in Al, N in Fe, O in Ta and Ag in Al were 36 to 70% too weak. Differences between like cases had 13 of 16 signs right, but a median error of 53%, where 50% was allowed. That covers only the hosts Al, Fe, Ni, Cu, Ag, Ta and W. In a test with embedded-atom potentials, this cell bound a vacancy 8% more strongly in W and 2% more strongly in Fe than a cell over twice as wide. In 5 DFT repeats, a line at least half as long again changed the binding by 0.015 eV (3%) on average. In 11 random cases, a search twice as wide and from another seed changed none by over 0.03 eV (3%). On nine bindings in Al, Cu, Mo and W, eight of them in smaller cells, r²SCAN in VASP differed by 0.012 eV (2%) on average, and by at most 0.035 eV (9%). On 27 in Al, Nb and Ta it differed by 0.029 eV (4%) on average, and most for Fe, whose moments differed too: by 0.12 eV (14%) in Ta, and by 0.23 eV in Nb, where our DFT code found no binding. In 58 tests of r²SCAN, PBEsol and RPBE on small cells, these settings gave forces within 0.5% of those at 600 eV with the default cores.", "binding_energy_eV": {"PBEsol": 0.18, "r²SCAN": 0.16, "RPBE": 0.16}, "agreement": "All find attraction. They span 0.02 eV, or 12% of their mean size.", "by_place": {"about": "PBEsol's binding at each unlike place that it relaxed, on the relaxations' mesh, plus the finer meshes' change of the best place's binding. So the other rows can be 0.1 eV off.", "columns": ["x from the core's middle (Å)", "y", "the clean site's volume (% over the crystal's)", "nearest atoms", "binding (eV)"], "rows": [[0.9, 2.2, 5.6, "4 Nb at 1.96–1.99 Å", 0.18], [-1.2, 1.0, 3.8, "5 Nb at 2.03–2.19 Å", 0.13], [-0.2, 1.2, 4.8, "4 Nb at 1.96–2.07 Å", 0.12]]}, "structures_in_PBEsol": {"about": "Of the main states. Atoms are given in Å from the guest, with z along the line, and at the core y normal to {110}. The crystal's nearest neighbours are 2.83 Å apart. An interstitial's clean site is the six nearest atoms of the clean cell. A Löwdin charge depends on its basis, and suits only a comparison of the two places.", "clean_core": {"atoms_unlike_the_crystal's_by_common_neighbour_analysis_in_8.02_ang_of_line": {"other": 13}}, "at_the_core": {"ang_from_the_core's_middle": 2.4, "side": "away from the extra half-plane (stretched)", "clean_site's_Voronoi_volume_percent_over_the_crystal's": 5.6, "nearest_atoms": "4 Nb at 1.96–1.99 Å", "host_atoms_that_moved_over_0.3_bonds": 0, "Lowdin_charge_e": -0.14, "moment_added_to_the_cell_muB": 0.0, "atoms": ["H 0.00 0.00 0.00", "Nb 0.63 -0.42 -1.81", "Nb -0.53 1.84 -0.48", "Nb -1.74 -0.43 0.85", "Nb 1.71 -0.35 0.94", "Nb 0.49 1.83 2.22", "Nb 0.70 -2.89 -0.38", "Nb 2.51 1.91 -0.44", "Nb -2.70 -0.38 -1.90", "Nb -1.83 -2.90 -0.58", "Nb -0.49 -0.42 3.53", "Nb -0.99 -2.90 2.17", "Nb -2.54 1.83 2.18", "Nb 1.49 1.85 -3.13", "Nb 1.55 -2.80 2.30", "Nb -1.53 1.81 -3.16", "Nb -3.54 1.88 -0.51", "Nb 3.72 -0.20 -1.78", "Nb 3.26 -2.61 -0.43", "Nb -0.15 -2.91 -3.10"]}, "in_the_perfect_crystal": {"nearest_atoms": "4 Nb at 1.90–1.91 Å", "host_atoms_that_moved_over_0.3_bonds": 0, "Lowdin_charge_e": -0.11, "moment_added_to_the_cell_muB": 0.0, "atoms": ["H 0.00 0.00 0.00", "Nb 1.47 0.61 -1.05", "Nb 0.48 -1.81 0.34", "Nb -0.49 0.60 1.74", "Nb -1.49 0.60 -1.04", "Nb 2.37 0.58 1.67", "Nb 0.47 2.91 0.33", "Nb -0.48 -1.75 -2.35", "Nb -2.38 -1.75 0.34", "Nb 0.47 0.59 -3.66", "Nb 3.30 -1.75 0.33", "Nb 1.42 -1.75 3.00", "Nb -0.49 2.90 -2.34", "Nb -1.42 -1.74 3.01", "Nb -2.38 2.90 0.33", "Nb 2.36 -1.74 -2.35", "Nb -3.32 0.58 1.68"]}}, "run_times": ["PBEsol relaxation of the host alone in the dipole's cell, with a search for lower electronic states, in our DFT code (414 atoms): 116 s on one H200.", "a search of a defect's sites and shapes, with the learned potential PET-MAD, 2 runs (216 to 414 atoms): 203 to 245 s each on 16 vCPUs (AMD EPYC).", "PBEsol relaxation of the defect in the dipole's cell, with a search for lower electronic states, in our DFT code, 4 runs (415 atoms): 84 to 96 s each on one H100.", "PBEsol single point of the host alone in the dipole's cell, on a finer mesh, in our DFT code (414 atoms): 38 s on one H200.", "PBEsol single point of the defect in the dipole's cell, on a finer mesh, in our DFT code, 3 runs (415 atoms): 40 to 46 s each on one H100.", "r²SCAN single point of the defect in the dipole's cell, with a search for lower electronic states, in our DFT code (415 atoms): 137 s on one H100.", "r²SCAN single point of the host alone in the dipole's cell, with a search for lower electronic states, in our DFT code (414 atoms): 129 s on one H200.", "RPBE single point of the defect in the dipole's cell, with a search for lower electronic states, in our DFT code (415 atoms): 74 s on one H100.", "RPBE single point of the host alone in the dipole's cell, with a search for lower electronic states, in our DFT code (414 atoms): 71 s on one H200.", "PBEsol relaxation of the host alone in the perfect supercell, with a search for lower electronic states, in our DFT code (216 atoms): 700 s on 16 vCPUs (AMD EPYC).", "PBEsol relaxation of the defect in the perfect supercell, with a search for lower electronic states, in our DFT code (217 atoms): 35 s on one H100.", "PBEsol single point of the host alone in the perfect supercell, on a finer mesh, in our DFT code (216 atoms): 21 s on one H100.", "PBEsol single point of the defect in the perfect supercell, on a finer mesh, in our DFT code (217 atoms): 20 s on one H100.", "r²SCAN single point of the defect in the perfect supercell, with a search for lower electronic states, in our DFT code (217 atoms): 49 s on one H100.", "r²SCAN single point of the host alone in the perfect supercell, with a search for lower electronic states, in our DFT code (216 atoms): 1,502 s on 16 vCPUs (AMD EPYC).", "RPBE single point of the defect in the perfect supercell, with a search for lower electronic states, in our DFT code (217 atoms): 25 s on one H100.", "RPBE single point of the host alone in the perfect supercell, with a search for lower electronic states, in our DFT code (216 atoms): 779 s on 16 vCPUs (AMD EPYC)."]}